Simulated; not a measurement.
{"film": "amorphous InGaZnO₄ of low density (5.53 g/cm³)", "defect": "an oxygen vacancy", "series": "Oxygen vacancies in amorphous InGaZnO₄ of low density (5.53 g/cm³), from site to site", "method": "Plane-wave PAW DFT in our DFT code, at the one k-point (¼, ¼, ¼) and at the film's own fixed lattice. r²SCAN found the structures, with the middle of a smooth cutoff at 330 eV in the searches and then at 540 eV. HSE06, DD-PBE0 and HISS are single points at those structures, at 510 eV. DD-PBE0 has 1/ε∞ = 0.292 of exact exchange, by the film's calculated ε∞, and HISS is a double range-separated hybrid. An even number of electrons was relaxed without spin, and then tested for a lower magnetic state in r²SCAN, but in the hybrids only at saddles with a narrow gap. \"HSE06, relaxed\" is no single point, but has each structure converged again in HSE06. At each charge DFT relaxed starting structures about the site, and for a full shell that stayed there a learned potential proposed more. The lowest form at the site was taken, which needn't be the lowest in the cell. Where hops were searched, it then settled, step by step, into any lower minimum that it reaches with its electrons kept, either over less than 0.2 eV or, if that minimum is no hop away, by a way no higher than its lowest hop. Values are for the settled form unless they say otherwise. A vacancy lies at that O site of the perfect film which is left over when all O are matched to those by the least movement, so it can move while trapped electrons stay on some of the same metals. An ionised one often settles at another site, and its main level then includes that move. Annealing, which wasn't done, would let an ionised one find lower sites and the glass close up further about it, and so raise its levels. A hop moves an O or H by over 1.5 Å to another site, or changes what an H is bonded to. It keeps any trapped electrons at every minimum and saddle on its way, and in r²SCAN has a barrier back of at least 0.15 eV. Its barrier is r²SCAN's highest saddle over the start, with no zero-point energy or correction for images. Where it has several, those within 0.1 eV of that one were tested too, and some lower ones, as where its prefactor is large. Its rate adds the waiting time over any of them that lengthens the wait by a quarter or more in some method. An untested one may still be the slowest. A rate is along that one way, and counts no time in any minimum but the start. A hop's end may fall further. A single hop may be undone, so these aren't the activation energies of diffusion. Climbing-image nudged elastic bands (NEBs) ran towards the likeliest neighbouring minima. A saddle was sought at each hump, and any that converged was relaxed down both sides, until saddles, or NEBs with no hump, joined the two ends, or a few rounds had run. The lowest hops found are given, with each sort of end in turn. Rates are from harmonic transition-state theory with quantum modes and no thermal expansion, times Skodje and Truhlar's tunnelling factor for a parabolic barrier. A prefactor is one saddle's rate divided by exp(−barrier/kT), so it includes the zero-point energy, which the barrier leaves out. Every method's rate has r²SCAN's prefactor, in which any other mode within 15 cm⁻¹ of zero counts as 15. The modes are the whole cell's, at the lower cutoff. Structures and charges are r²SCAN's. In, Ga and Zn count as bonded to O within 2.65, 2.35 and 2.5 Å, and to H within 2.45, 2.2 and 2.25. A bond to O is broken or made if it passes that by 0.15 Å on both sides. Coordinates are in Å from the O, the vacant site, the H or the middle of two H.", "film's_making": "The film is modelled by 8 cubic, periodic and stoichiometric cells of 168 atoms, with no surface and no hydrogen of their own. A learned potential cooled each from a melt, at 10 K/ps from 1,900 to 700 K, in a swollen box that it then released, which left it less dense, with wider voids. r²SCAN relaxed the cells to zero pressure, though a cube keeps a shear stress of about 1 GPa, and aged them: it put a vacancy (neutral, and +2) or a proton at each O, or a hydride beside each metal atom, relaxed, undid that and relaxed again, and kept any form that was over 0.04 eV lower with no O–O or metal–metal bond. A wider search can still find lower ones. A sputtered or ALD film isn't made so, and its structure may differ.", "known_errors": "At 34 sites r²SCAN's search was repeated with twice the effort and another seed. Of their 50 lowest barriers, 37 stayed within 0.05 eV. The rest moved by a median of 24%, and three several-fold, mostly as the defect began in another form. At the full cutoff and with opposite finite differences, 12 hops' r²SCAN prefactors moved by 0.08 of a decade (root mean square; 20%), but the harmonic approximation itself wasn't tested. Converged again in cells eight times as large, in r²SCAN at the lower cutoff, 61 barriers moved by 0.10 eV (root mean square; 12% of their mean), and most where the defect rearranges the film widely. Nine more had saddles whose filled level lay over r²SCAN's conduction edge or within 0.3 eV of it, and at least four of those ionised. Even with their electrons kept at the defect, the nine fell by 25% on average (17% in HSE06 at those structures), and two by over 75%. At the same structures, 31 r²SCAN barriers differed in VASP by 0.05 eV (root mean square; 6%). Against the RPA at the same structures, 36 barriers of defects with H were on average 12% lower in r²SCAN, and 7 to 8% in HSE06 and DD-PBE0, while HISS's scattered by 12%. For 24 of bare vacancies, the root mean square difference was 5% in HSE06 and DD-PBE0, 10% in r²SCAN and 14% in HISS. ", "lab_check": "We found no measured barrier or rate that is known to be this defect's, so these values are unchecked. Models of films' anneals and transistors' drift that were built on like calculations have missed their tests against measurements.", "cell": {"atoms": "In24 Ga24 Zn24 O96", "side_Å": 12.94, "film's_density_g/cm³": 5.53}, "site": "cell 2, site 81 (In2Ga), an O that was chosen at random, apart from its cell's others", "charges": [{"charge": "+2", "start": {"vacant_O_site_in_the_perfect_film": {"its_metals_(and_how_many_O_each_has)": "Ga at 1.89 Å (4 O), In at 2.10 Å (5 O), In at 2.11 Å (6 O)", "Bader_charge_e": -1.31, "electron's_potential_energy_over_the_mean_at_O_eV": 0.03}}, "search": "11 relaxations at neighbouring places, 39 NEBs and 36 saddles, after pooling with another search in this cell", "hops": [{"hop": "the vacancy moves", "saddles_on_the_way": 2, "film's_change": {"furthest_move": "O by 2.65 Å", "move_over_0.5_Å": "8 O, 2 In, 1 Ga and 2 Zn", "bonds_broken": "6 In–O, 3 Ga–O and 2 Zn–O", "bonds_made": "4 In–O, 1 Ga–O and 3 Zn–O"}, "saddle": {"its_unstable_mode_moves_most": "O", "moving_O's_metals": "In at 2.04 Å (5 O), In at 2.20 Å (5 O), Ga at 2.31 Å (5 O)", "atoms_within_3.5_Å_of_the_moving_O_xyz": "O 0.00 0.00 0.00; In 1.03 0.03 -1.77; In -0.38 -2.12 0.45; Ga -1.86 0.76 -1.13; O -1.01 -0.60 -2.29; In -0.19 2.30 1.37; O -2.06 1.71 0.50; O -1.47 -1.31 2.02; O 2.05 2.09 0.84; O 0.66 1.02 2.94; O -3.25 -0.40 -0.74; In -3.09 -0.13 1.36; Zn -0.25 -0.75 3.28; O 0.44 -3.16 -1.22; O 2.64 1.29 -1.73; Ga 2.41 0.93 2.24", "imaginary_wavenumber_cm⁻¹": 90}, "end": {"metals_about_the_emptied_site": "In2Ga"}, "end_over_the_start_eV": {"r²SCAN": -0.03, "HSE06": -0.18, "DD-PBE0": -0.23, "HISS": -0.33, "HSE06, relaxed": -0.18}, "barrier_eV": {"r²SCAN": 0.68, "HSE06": 0.75, "DD-PBE0": 0.77, "HISS": 0.86, "HSE06, relaxed": 0.76}, "barrier's_range_across_methods": {"eV": 0.18, "percent_of_their_mean": 23}, "zero-point_change_eV": -0.01, "rates": {"100 °C": {"prefactor_THz": 0.2, "log10_of_the_rate_per_second": {"r²SCAN": 2.1, "HSE06": 1.1, "DD-PBE0": 0.9, "HISS": -0.3, "HSE06, relaxed": 1.0}, "range_in_decades": 2.4}, "250 °C": {"prefactor_THz": 0.18, "log10_of_the_rate_per_second": {"r²SCAN": 4.7, "HSE06": 4.0, "DD-PBE0": 3.9, "HISS": 3.0, "HSE06, relaxed": 3.9}, "range_in_decades": 1.7}, "400 °C": {"prefactor_THz": 0.17, "log10_of_the_rate_per_second": {"r²SCAN": 6.1, "HSE06": 5.6, "DD-PBE0": 5.5, "HISS": 4.8, "HSE06, relaxed": 5.5}, "range_in_decades": 1.3}}}, {"hop": "the vacancy moves", "saddles_on_the_way": 2, "film's_change": {"furthest_move": "O by 3.24 Å", "move_over_0.5_Å": "7 O, 3 In, 3 Ga and 2 Zn", "bonds_broken": "2 In–O, 2 Ga–O and 3 Zn–O", "bonds_made": "4 In–O and 3 Zn–O"}, "saddle": {"its_unstable_mode_moves_most": "O", "moving_O's_metals": "Ga at 1.79 Å (4 O), In at 2.07 Å (5 O)", "atoms_within_3.5_Å_of_the_moving_O_xyz": "O 0.00 0.00 0.00; Ga -0.13 0.07 1.78; In -1.20 -0.32 -1.66; O 0.13 1.09 -2.37; O 0.64 -1.59 2.13; O -2.71 0.86 -0.89; Ga 0.68 2.54 -1.42; O -1.89 0.49 2.33; O 1.21 1.12 2.64; In 1.70 -2.56 0.59; O 2.85 -1.73 -1.00", "imaginary_wavenumber_cm⁻¹": 97}, "end": {"metals_about_the_emptied_site": "Ga2Zn"}, "end_over_the_start_eV": {"r²SCAN": 0.61, "HSE06": 0.62, "DD-PBE0": 0.62, "HISS": 0.57, "HSE06, relaxed": 0.64}, "barrier_eV": {"r²SCAN": 1.46, "HSE06": 1.47, "DD-PBE0": 1.47, "HISS": 1.46, "HSE06, relaxed": 1.48}, "barrier's_range_across_methods": {"eV": 0.02, "percent_of_their_mean": 1}, "zero-point_change_eV": 0.04, "rates": {"100 °C": {"prefactor_THz": 0.13, "log10_of_the_rate_per_second": {"r²SCAN": -8.6, "HSE06": -8.8, "DD-PBE0": -8.7, "HISS": -8.6, "HSE06, relaxed": -8.8}, "range_in_decades": 0.3}, "250 °C": {"prefactor_THz": 0.17, "log10_of_the_rate_per_second": {"r²SCAN": -2.8, "HSE06": -3.0, "DD-PBE0": -2.9, "HISS": -2.9, "HSE06, relaxed": -3.0}, "range_in_decades": 0.2}, "400 °C": {"prefactor_THz": 0.19, "log10_of_the_rate_per_second": {"r²SCAN": 0.4, "HSE06": 0.2, "DD-PBE0": 0.3, "HISS": 0.3, "HSE06, relaxed": 0.2}, "range_in_decades": 0.1}}}, {"hop": "the vacancy moves", "saddles_on_the_way": 2, "film's_change": {"furthest_move": "O by 2.04 Å", "move_over_0.5_Å": "3 O, 2 In and 2 Zn", "bonds_broken": "3 In–O and 2 Zn–O", "bonds_made": "3 In–O and 1 Zn–O"}, "saddle": {"its_unstable_mode_moves_most": "O", "moving_O's_metals": "Ga at 1.78 Å (4 O), In at 2.02 Å (5 O)", "atoms_within_3.5_Å_of_the_moving_O_xyz": "O 0.00 0.00 0.00; Ga 0.13 -1.72 -0.41; In -1.06 1.65 -0.51; O -1.59 -2.23 0.01; O 1.20 -2.34 1.00; O 0.74 2.65 -0.60; In -2.39 -1.13 1.54; O -2.95 0.60 -0.97; In 2.16 -0.87 2.20; O 3.37 0.04 0.71; O 0.91 -2.93 -1.58; O 0.78 0.25 3.38", "imaginary_wavenumber_cm⁻¹": 113}, "end": {"metals_about_the_emptied_site": "InGaZn"}, "end_over_the_start_eV": {"r²SCAN": 1.13, "HSE06": 1.12, "DD-PBE0": 1.12, "HISS": 1.09, "HSE06, relaxed": 1.13}, "barrier_eV": {"r²SCAN": 1.47, "HSE06": 1.49, "DD-PBE0": 1.49, "HISS": 1.52, "HSE06, relaxed": 1.49}, "barrier's_range_across_methods": {"eV": 0.05, "percent_of_their_mean": 3}, "zero-point_change_eV": 0.0, "rates": {"100 °C": {"prefactor_THz": 1.1, "log10_of_the_rate_per_second": {"r²SCAN": -7.8, "HSE06": -8.0, "DD-PBE0": -8.1, "HISS": -8.4, "HSE06, relaxed": -8.1}, "range_in_decades": 0.6}, "250 °C": {"prefactor_THz": 1.2, "log10_of_the_rate_per_second": {"r²SCAN": -2.1, "HSE06": -2.2, "DD-PBE0": -2.3, "HISS": -2.5, "HSE06, relaxed": -2.3}, "range_in_decades": 0.4}, "400 °C": {"prefactor_THz": 1.2, "log10_of_the_rate_per_second": {"r²SCAN": 1.1, "HSE06": 0.9, "DD-PBE0": 0.9, "HISS": 0.7, "HSE06, relaxed": 0.9}, "range_in_decades": 0.3}}}]}, {"charge": "0", "start": {"vacant_O_site_in_the_perfect_film": {"its_metals_(and_how_many_O_each_has)": "Ga at 1.89 Å (4 O), In at 2.10 Å (5 O), In at 2.11 Å (6 O)", "Bader_charge_e": -1.31, "electron's_potential_energy_over_the_mean_at_O_eV": 0.03}, "trapped_electrons": {"of_the_highest_filled_level": "In with 4 O has 19% (and gains 0.61 e), In with 4 O has 18% (and gains 0.54 e)", "closest_of_those_metals": "In–In at 2.75 Å, against 3.42 in the perfect film"}}, "search": "12 relaxations at neighbouring places, 18 NEBs and 20 saddles", "ionising": "It can give electrons to the conduction band. In r²SCAN the lowest such way found has its top 1.54 eV over the start. That is only an upper bound, and has no rate, since the band lies well over its true edge at this k-point.", "hops": [{"hop": "the vacancy moves", "saddles_on_the_way": 1, "film's_change": {"furthest_move": "O by 2.07 Å", "move_over_0.5_Å": "1 O and 2 In", "bonds_broken": "1 In–O and 1 Zn–O", "bonds_made": "2 In–O"}, "saddle": {"its_unstable_mode_moves_most": "O", "moving_O's_metals": "Ga at 2.01 Å (4 O), In at 2.16 Å (5 O), In at 2.18 Å (5 O), In at 2.41 Å (5 O)", "atoms_within_3.5_Å_of_the_moving_O_xyz": "O 0.00 0.00 0.00; Ga 0.38 -1.18 -1.57; In -0.67 1.63 -1.25; In -1.97 -0.78 0.52; In 2.16 -0.35 1.02; O -1.40 -1.79 -1.41; O 0.30 0.24 -2.76; O 1.26 0.81 2.53; Zn 0.61 -2.98 0.90; O -1.36 -2.43 1.71; O 0.96 2.84 -1.52; O -2.64 0.96 -2.03", "imaginary_wavenumber_cm⁻¹": 111}, "end": {"trapped_electrons": {"of_the_highest_filled_level": "Zn with 3 O has 18% (and gains 0.48 e), In with 4 O has 13% (and gains 0.46 e), Ga with 4 O has 7% (and gains 0.22 e)", "closest_of_those_metals": "Zn–In at 2.79 Å, against 3.48 in the perfect film"}, "metals_about_the_emptied_site": "InGaZn2"}, "end_over_the_start_eV": {"r²SCAN": 1.36, "HSE06": 1.46, "DD-PBE0": 1.52, "HISS": 1.72, "HSE06, relaxed": 1.45}, "barrier_eV": {"r²SCAN": 1.53, "HSE06": 1.84, "DD-PBE0": 2.06, "HISS": 2.56, "HSE06, relaxed": 1.87}, "barrier's_range_across_methods": {"eV": 1.04, "percent_of_their_mean": 52}, "zero-point_change_eV": -0.15, "rates": {"100 °C": {"prefactor_THz": 4700.0, "log10_of_the_rate_per_second": {"DD-PBE0": -12.1, "HISS": -18.9}, "range_in_decades": 6.8}, "250 °C": {"prefactor_THz": 2500.0, "log10_of_the_rate_per_second": {"DD-PBE0": -4.4, "HISS": -9.3}, "range_in_decades": 4.9}, "400 °C": {"prefactor_THz": 1900.0, "log10_of_the_rate_per_second": {"DD-PBE0": -0.1, "HISS": -3.9}, "range_in_decades": 3.8}}, "notes": ["At the saddle, in r²SCAN, HSE06 and relaxed HSE06, the highest filled level lies over the conduction edge or within 0.3 eV of it, so in a larger cell the band may take its electrons.", "Its prefactor is unusually large, as the modes are much softer at the saddle. The harmonic rate may be too high."]}]}], "note_on_the_runs": "A run of rough relaxations has up to four, with the time of all and the steps of the longest.", "run_times": ["rough r²SCAN relaxations of a search, in our DFT code, 6 runs (167 atoms): 256 to 508 s each on 8 vCPUs (AMD EPYC).", "rough r²SCAN bands, with their saddles and descents, in our DFT code, 57 runs (167 atoms): 120 to 1,607 s each on 8 vCPUs (AMD EPYC, AMD EPYC 9755, Intel Xeon).", "a rough r²SCAN saddle and its descents, in our DFT code (167 atoms): 347 s on 4 vCPUs (AMD EPYC 9755).", "r²SCAN saddle search and single point, in our DFT code, 5 runs (167 atoms): 211 to 355 s each on 8 vCPUs (AMD EPYC).", "single points in HSE06, DD-PBE0, HISS, with the search for lower states, in our DFT code, 8 runs (167 atoms): 39 to 92 s each on one H200.", "HSE06 saddle search and single point, in our DFT code, 4 runs (167 atoms): 30 to 47 s each on one H200.", "r²SCAN relaxation and single point, in our DFT code, 4 runs (167 atoms): 197 to 284 s each on 8 vCPUs (AMD EPYC).", "HSE06 relaxation and single point, in our DFT code, 4 runs (167 atoms): 20 to 28 s each on one H200.", "the whole cell's rough r²SCAN force constants, by finite differences, in our DFT code, 2 runs (167 atoms): 188 to 189 s each on one H100.", "the whole cell's rough r²SCAN force constants, by finite differences, in our DFT code, 4 runs (167 atoms): 160 to 208 s each on one H200."]}